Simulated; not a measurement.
{"formula": "CmTaO4", "space_group": "P2/c", "property": "orbital make-up of the electronic states", "method": {"name": "r²SCAN, with Löwdin's projections of the states", "program": "our DFT code", "known_error": "In our tests on 61 crystals, our DFT code and VASP agreed within 0.05 eV on a centre and 1 point on a share nine times in ten, but another choice of orbitals often changes a share by 10 to 60% of itself, and typically moves a centre by 0.1 eV, or by 0.3 for an early metal's d and 0.7 for a metal's p."}, "notes": ["Our DFT code projects the states on free atoms' orbitals, made orthogonal by Löwdin's method, and our own script averages over energy, so counts and shares are approximate.", "A shell's centre is the mean energy of the middle 80% of its filled states, over all its element's atoms, and its marks are the means around their 10% and 90% points. Its count includes its share of the bonds, so a formally empty shell has one too.", "What a shell has below the lowest energy that is counted, as in the 2s bands of N, O and F, is left out, so its count can be short.", "Energies are from the valence-band top, and states are counted down to −12 eV. A shell may have gaps between its marks, so its centre is a mean and needn't be a level. Weight in a distant band can pull a mark far out, and the centre too.", "In reality the 5f states of Cm are much changed by spin–orbit coupling and by correlation, which are left out, so their figures are only a rough guide.", "The shares of the highest filled and the lowest empty state are means over any states that are degenerate with them. Those within 0.3 eV can differ, since a flatter band nearby can outweigh that state.", "The rest of the states lies in shells that aren't named, such as most elements' outer s, or in no orbital, as between the atoms. Most metals' empty p shells aren't projected on, so their neighbours' counts and shares take in part of that weight.", "The d shell of Cm is wide enough to take in part of the neighbours' states, so its weight in the filled states can be too high.", "These states are calculated without spin–orbit coupling, which would split Ta 5d.", "The remaining notes are on the crystal's structure and ground state.", "Nearly all the compounds of Cm from which the hull is built are copies of like elements' compounds, so a missing competing phase is likelier than usual.", "In a wide-gap oxide of Ti, V, Nb, Ta, Mo or W, the gap in r²SCAN is typically 0 to 15% below the measured edge of absorption, by our tests.", "With spin–orbit coupling a gap in r²SCAN is usually too narrow, so it needn't be nearer the real one than the gap without.", "r²SCAN can choose the wrong magnetic order, or give one to a crystal that really has none."], "structure": {"cell": {"a": 5.229, "b": 5.59, "c": 5.41, "beta": 96.72}, "sites": [["Cm", "2e", 0, 0.2341, 0.25], ["Ta", "2f", 0.5, 0.6875, 0.25], ["O", "4g", 0.2557, 0.0927, 0.6097], ["O", "4g", 0.2751, 0.4367, 0.993]], "relaxed_in": "r²SCAN", "starting_structure": "a guess, made by putting other elements into another crystal's structure, with its cell estimated from like compounds, by learned potentials and a fit to DFT's volumes"}, "values": {"filled_shells": {"Cm 6d": {"electrons_per_atom": 1.1, "centre_eV": -3.55, "lower_mark_eV": -5.1, "upper_mark_eV": -1.5}, "Cm 5f": {"electrons_per_atom": 7.1, "centre_eV": -0.61, "lower_mark_eV": -2.2, "upper_mark_eV": -0.2}, "Ta 5d": {"electrons_per_atom": 2.3, "centre_eV": -4.2, "lower_mark_eV": -5.2, "upper_mark_eV": -2.2}, "O 2p": {"electrons_per_atom": 4.8, "centre_eV": -2.94, "lower_mark_eV": -5.0, "upper_mark_eV": -1.2}}, "shares_within_0.3_eV_of_the_valence_band_top_percent": {"Cm 5f": 72, "O 2p": 24, "Ta 5d": 1, "Cm 6d": 1, "the rest": 1}, "shares_within_0.3_eV_of_the_conduction_band_bottom_percent": {"Ta 5d": 58, "Cm 5f": 20, "O 2p": 10, "Cm 6d": 8, "the rest": 3}, "shares_of_the_highest_filled_state_percent": {"Cm 5f": 66, "O 2p": 29, "Cm 6d": 2, "Ta 5d": 1, "the rest": 1}, "shares_of_the_lowest_empty_state_percent": {"Ta 5d": 63, "Cm 6d": 15, "Cm 5f": 11, "O 2p": 9, "the rest": 3}}, "ground_state": {"method": "r²SCAN", "program": "our DFT code", "energy_above_hull_meV_per_atom": 0, "magnetic_order": "antiferromagnetic"}, "run_times": {"this_property": ["Our DFT code, r²SCAN single point with density of states (12 atoms, 5×5×5 k-mesh, 1,210-point k-mesh for the density of states, spin-polarised): 2.4 min on 16 vCPUs (Intel Xeon)."]}}